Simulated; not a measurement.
{"subject": "Segregation of Mo to the Σ11 (113)[1-10] symmetric tilt boundary of Rh (fcc)", "series": ["Guests at the Σ11 (113)[1-10] symmetric tilt boundary of Rh (fcc), in which the guest changes", "Mo at the grain boundaries of Rh (fcc), in which the boundary changes", "Mo at the Σ11 (113)[1-10] symmetric tilt boundary of fcc metals, in which the host changes"], "method": "Plane-wave PAW r²SCAN, at a cutoff of 450 eV, with no spin–orbit coupling, zero-point energy or entropy. The periodic cell has 168 sites and one guest for every 0.84 nm² of the boundary, 8.9 Å from its images. Its size is fixed, and its second boundary, whose atoms are held, is 13.9 Å away. The learned potential PET-MAD proposed forms at the boundary from 19 starts. r²SCAN relaxed 4 of those forms, mostly the likeliest to be lowest. The perfect crystal, in a cell of 108 sites, was searched likewise. The starts had the guest both on sites and in holes, and an atom that it replaces goes to the perfect crystal. A guest beside a vacancy wasn't tried, and a large one may lie lower there. Relaxations ran to 0.015 eV/Å, looser than the program's default, on 5 k-points with a Gaussian smearing of 0.25 eV. Each energy is a single point on 24 k-points, at a smearing of 0.15 eV, with a search for lower electronic states, extrapolated to no smearing. In those the program solves a few k-points and interpolates to the rest, which isn't its default, and the search's trials take a coarser mesh. The other cells' meshes are about as dense. The other methods are such single points on r²SCAN's lowest structures, scaled to their own volume of Rh: PBEsol (360 eV, lengths × 0.9943) and RPBE (360 eV, lengths × 1.0142). Neighbours are an element's atoms up to 1.25 times as far as its nearest. A segregation energy is a form's energy less that of the guest's lowest form in the perfect crystal, so a negative one means that the boundary binds it. Whether the guest would dissolve or precipitate isn't tested.", "known_errors": "In our tests on 14 cases in metals, twice the area moved the lowest segregation energy by 0.04 eV on average (6% of the mean size, and at most 0.20 eV), and the change in the work of separation by 0.05 eV on average (5% of the mean size, and at most 0.39 eV). Harder searches on other potentials found a form over 0.05 eV lower, in the bulk or at the boundary, in none of 40 random cases, and on the faces in 1 of 40.", "lab_check": "This sort missed its lab check, of segregation energies in metals. Differences between guests' enthalpies in one metal were off by 0.43 eV, or 139% of their measured size. The median of three of our higher-energy boundaries stood for a polycrystal. Ours is the lowest site's energy at 0 K, while a measurement is made hot, and averages over many sites.", "clean_boundary": {"method": "r²SCAN", "crystal": "fcc", "sigma": 11, "disorientation_deg": 50.48, "energy_J_m2": 0.515, "excess_volume_A": 0.12, "work_of_separation_J_m2": 4.86, "roomiest_hole_radius_A": 2.05, "roomiest_hole_radius_in_the_bulk_A": 1.9, "repeat_in_coincidence_cells": 1, "found_by": "A search of 3,020 trials on interatomic potentials, ranked by the learned PET-MAD, varied the grains' slide, the boundary's number of atoms and its repeat, at the crystal's composition. r²SCAN relaxed the lowest candidates, and this is the lowest of those that ended soundly, or the simplest that ties with it."}, "in_the_perfect_crystal": [{"form": "in place of Rh", "r²SCAN": {"site_without_the_guest": {"neighbours": "12 Rh at a mean 2.69 Å", "Voronoi_volume_A3": 13.7}, "guest_to_neighbours_A": {"Rh": [2.67, 2.67, 2.67, 2.67, 2.67, 2.67, 2.67, 2.67, 2.67, 2.67, 2.67, 2.67]}, "guest_Voronoi_volume_A3": 13.5, "largest_move_of_the_host_A": 0.03, "guest_Bader_charge_e": 1.08}}], "at_the_boundary": [{"form": "in place of Rh, 1.3 Å from the plane", "such_places_per_nm2": 16.7, "r²SCAN": {"site_without_the_guest": {"neighbours": "11 Rh at a mean 2.67 Å", "Voronoi_volume_A3": 14.1}, "guest_to_neighbours_A": {"Rh": [2.49, 2.62, 2.62, 2.63, 2.63, 2.64, 2.68, 2.68, 2.73, 2.74, 2.75]}, "guest_Voronoi_volume_A3": 13.8, "largest_move_of_the_host_A": 0.05, "guest_Bader_charge_e": 1.08, "segregation_energy_eV": -0.01}}, {"form": "in place of Rh, 2.3 Å from the plane", "such_places_per_nm2": 16.7, "r²SCAN": {"site_without_the_guest": {"neighbours": "12 Rh at a mean 2.69 Å", "Voronoi_volume_A3": 13.8}, "guest_to_neighbours_A": {"Rh": [2.62, 2.62, 2.62, 2.67, 2.67, 2.68, 2.68, 2.7, 2.7, 2.71, 2.72, 2.72]}, "guest_Voronoi_volume_A3": 13.5, "largest_move_of_the_host_A": 0.04, "guest_Bader_charge_e": 1.08, "segregation_energy_eV": -0.01}}, {"form": "in place of Rh, 3.5 Å from the plane (the tightest site)", "such_places_per_nm2": 16.7, "r²SCAN": {"site_without_the_guest": {"neighbours": "12 Rh at a mean 2.68 Å", "Voronoi_volume_A3": 13.6}, "guest_to_neighbours_A": {"Rh": [2.64, 2.64, 2.67, 2.67, 2.67, 2.67, 2.67, 2.67, 2.68, 2.68, 2.68, 2.68]}, "guest_Voronoi_volume_A3": 13.4, "largest_move_of_the_host_A": 0.04, "guest_Bader_charge_e": 1.08, "segregation_energy_eV": 0.03}}, {"form": "in place of Rh, on the plane (the roomiest site)", "such_places_per_nm2": 8.35, "r²SCAN": {"site_without_the_guest": {"neighbours": "12 Rh at a mean 2.73 Å", "Voronoi_volume_A3": 14.5}, "guest_to_neighbours_A": {"Rh": [2.67, 2.67, 2.7, 2.7, 2.7, 2.7, 2.72, 2.72, 2.72, 2.72, 2.73, 2.73]}, "guest_Voronoi_volume_A3": 14.2, "largest_move_of_the_host_A": 0.04, "guest_Bader_charge_e": 1.06, "segregation_energy_eV": 0.11}}], "lowest_form": {"segregation_energy_eV": {"r²SCAN": -0.01, "PBEsol": -0.01, "RPBE": -0.01}, "agreement": "In r²SCAN, PBEsol and RPBE the value is within 0.05 eV of zero."}, "cohesion": {"method": "The cell is parted at the weakest cut that was found for the clean boundary (others may be as weak) by 13 Å of vacuum, with a dipole correction, and relaxed. The change in the work of separation is the guest's energy on the faces less that in its lowest form at the boundary (Rice and Wang's measure), so a positive one strengthens it and a negative one embrittles it. This is ideal brittle parting, with no plasticity, and it matters only as far as the guest gathers there. r²SCAN relaxed 2 of the potential's forms on the faces.", "lab_check": "This sort passed its lab check, of the sign of a guest's effect on cohesion in metals. Most of those measurements are loose, and the size of the change is unchecked.", "with_the_guest_in_its_lowest_form_on_or_just_under_either_face": {"form": "in place of Rh, 2.1 Å beneath the outermost plane of a face", "r²SCAN": {"site_without_the_guest": {"neighbours": "12 Rh at a mean 2.67 Å", "Voronoi_volume_A3": 13.5}, "guest_to_neighbours_A": {"Rh": [2.54, 2.55, 2.66, 2.66, 2.66, 2.66, 2.67, 2.69, 2.69, 2.7, 2.72, 2.72]}, "guest_Voronoi_volume_A3": 13.3, "largest_move_of_the_host_A": 0.05, "guest_Bader_charge_e": 1.11, "change_in_work_function_eV": -0.05, "segregation_energy_eV": -0.06}, "change_in_work_of_separation_eV_per_guest": {"r²SCAN": -0.05, "PBEsol": -0.06, "RPBE": -0.06}, "at_this_coverage": {"r²SCAN": {"J_m2": -0.01, "percent_of_the_clean_work": -0.2}}, "agreement": "In PBEsol and RPBE it lowers the work of separation of the boundary. In r²SCAN the value is within 0.05 eV of zero. They span 0.01 eV, or 17% of the largest."}, "with_the_guest_left_where_that_cut_finds_it": {"form": "in place of Rh, 0.9 Å beneath the outermost plane of a face", "r²SCAN": {"site_without_the_guest": {"neighbours": "10 Rh at a mean 2.68 Å"}, "guest_to_neighbours_A": {"Rh": [2.51, 2.56, 2.56, 2.67, 2.67, 2.68, 2.68, 2.72, 2.72, 2.73]}, "guest_Voronoi_volume_A3": 16.3, "largest_move_of_the_host_A": 0.19, "guest_Bader_charge_e": 1.05, "change_in_work_function_eV": -0.03, "segregation_energy_eV": 0.11}, "change_in_work_of_separation_eV_per_guest": {"r²SCAN": 0.12, "PBEsol": 0.11, "RPBE": 0.14}, "at_this_coverage": {"r²SCAN": {"J_m2": 0.02, "percent_of_the_clean_work": 0.5}}, "agreement": "The methods agree on the sign. In r²SCAN, PBEsol and RPBE it raises the work of this parting, which isn't the easiest. They span 0.03 eV, or 21% of the largest."}}, "structure": {"about": "The lowest form at the boundary, relaxed in r²SCAN, in Å, from the guest outwards. The boundary is normal to z.", "cell": [[9.406, 4.457, 0.0], [0.0, 8.913, 0.0], [0.0, 0.0, 27.75]], "atoms": "Mo 0.00 0.00 0.00; Rh 0.00 0.02 2.49; Rh -1.34 2.00 -1.05; Rh 1.34 2.00 -1.05; Rh -1.33 -0.42 -2.23; Rh 1.33 -0.42 -2.23; Rh 0.00 -2.42 -1.04; Rh 2.68 -0.01 0.00; Rh -2.68 -0.01 0.00; Rh 0.00 2.42 1.25; Rh 1.36 -2.03 1.25; Rh -1.37 -2.03 1.25; Rh 2.69 0.00 2.53; Rh -2.69 0.00 2.53; Rh 0.00 1.61 -3.39; Rh -2.69 -2.44 -1.07; Rh 2.69 -2.44 -1.07; Rh 2.69 2.42 1.26; Rh -2.69 2.42 1.26; Rh 0.00 -2.43 3.58; Rh -1.34 2.02 3.59; Rh 1.34 2.01 3.59; Rh 0.00 -0.82 -4.53; Rh 0.00 4.01 -2.26; Rh -2.68 1.61 -3.38; Rh 2.68 1.61 -3.38; Rh -1.34 -2.84 -3.39; Rh 1.34 -2.84 -3.39; Rh -4.03 2.02 -1.07; Rh -4.02 -0.41 -2.25; Rh 4.03 2.02 -1.07; Rh 4.03 -0.42 -2.25; Rh 1.34 4.45 -0.01; Rh -1.34 -4.46 -0.01; Rh 4.04 -2.03 1.26; Rh -4.04 -2.03 1.26; Rh 1.35 -0.42 4.78; Rh -1.35 -0.42 4.78; Rh -2.68 -2.43 3.59; Rh 2.68 -2.43 3.59; Rh -1.34 -4.46 2.53; Rh 1.34 4.46 2.53; Rh -2.70 -0.82 -4.55; Rh 2.70 -0.82 -4.55; Rh 2.69 4.06 -2.26; Rh -4.03 2.02 3.58; Rh 4.03 2.02 3.58; Rh -1.34 1.20 -5.68; Rh 1.35 1.20 -5.68; Rh -1.34 3.64 -4.53; Rh 1.35 3.64 -4.53; Rh -4.03 -2.84 -3.39; Rh 4.01 4.45 -0.01; Rh -2.69 -4.86 -2.26; Rh -4.01 -4.46 -0.01; Rh 0.00 1.61 5.91; Rh 0.00 4.04 4.77; Rh 4.03 -0.42 4.76; Rh -4.03 -0.42 4.76; Rh -4.03 -4.46 2.53; Rh 4.02 4.46 2.53; Rh 0.00 -3.25 -5.68; Rh -2.69 1.61 5.91; Rh 2.69 1.61 5.91; Rh -1.34 -2.85 5.90; Rh 1.34 -2.85 5.90; Rh 2.69 4.04 4.77; Rh 1.34 -1.23 -6.83; Rh -1.34 -1.23 -6.83; Rh -4.03 1.20 -5.68; Rh 4.03 1.20 -5.68; Rh 4.03 3.63 -4.53; Rh -2.68 -3.25 -5.68; Rh 0.00 -0.82 7.05; Rh -2.69 -4.88 4.77; Rh 0.00 3.23 -6.83; Rh -2.69 -0.82 7.05; Rh 2.69 -0.82 7.05; Rh -4.03 -2.84 5.91; Rh 0.00 0.80 -7.97; Rh 2.69 3.23 -6.83; Rh -4.03 -1.23 -6.83; Rh 4.03 -1.23 -6.83; Rh 4.04 6.07 -3.39; Rh -4.03 -5.28 -4.53; Rh -1.34 3.64 7.05; Rh 1.35 3.64 7.05; Rh -1.34 1.20 8.20; Rh 1.34 1.20 8.20; Rh -2.69 0.80 -7.97; Rh 2.69 0.80 -7.97; Rh 2.69 5.66 -5.68; Rh 0.00 -3.25 8.20; Rh -1.34 -3.66 -7.97; Rh 1.34 -3.66 -7.97; Rh 4.03 3.64 7.05; Rh -4.03 1.21 8.20; Rh 4.03 1.21 8.20; Rh -2.69 -3.25 8.20; Rh 0.00 -1.63 -9.11; Rh -2.69 -5.69 -6.83; Rh 4.03 6.07 5.91; Rh 1.34 -1.23 9.34; Rh -1.34 -1.23 9.34; Rh -1.34 2.83 -9.11; Rh 1.35 2.83 -9.11; Rh -2.68 -1.63 -9.11; Rh 2.69 -1.63 -9.11; Rh -4.03 -3.66 -7.97; Rh -4.03 -5.27 7.05; Rh 0.00 3.23 9.34; Rh 2.69 3.23 9.34; Rh 4.03 -1.23 9.34; Rh -4.03 -1.23 9.34; Rh 2.69 5.66 8.20; Rh 4.04 2.83 -9.11; Rh 4.03 5.25 -7.97; Rh -1.34 0.39 -10.29; Rh 1.34 0.39 -10.29; Rh 0.00 0.80 10.49; Rh -2.69 0.80 10.49; Rh 2.69 0.80 10.49; Rh -4.03 0.39 -10.29; Rh 4.03 0.39 -10.29; Rh 0.00 -4.06 -10.29; Rh -1.34 -3.66 10.49; Rh 1.34 -3.66 10.49; Rh -2.69 -5.69 9.34; Rh -2.69 -4.07 -10.29; Rh 0.00 2.41 -11.35; Rh -1.34 -2.05 -11.35; Rh 1.35 -2.05 -11.35; Rh -4.03 -6.08 -9.11; Rh 2.69 4.85 -10.29; Rh 0.00 -1.63 11.63; Rh -4.03 -3.66 10.49; Rh -2.69 2.41 -11.35; Rh 2.69 2.41 -11.35; Rh -1.34 2.83 11.63; Rh 1.34 2.83 11.63; Rh -2.69 -1.63 11.63; Rh 2.69 -1.63 11.63; Rh -4.03 -2.05 -11.35; Rh 4.03 -2.05 -11.35; Rh 4.03 5.25 10.49; Rh 0.00 -0.02 -12.62; Rh 4.03 2.83 11.63; Rh -1.34 0.39 12.81; Rh 1.34 0.39 12.81; Rh -2.69 -0.02 -12.62; Rh 2.69 -0.02 -12.62; Rh -4.03 0.39 12.81; Rh 4.03 0.39 12.81; Rh 0.00 -4.07 12.81; Rh 1.35 4.44 -12.62; Rh -1.34 -4.47 -12.62; Rh -2.69 -4.07 12.81; Rh -4.03 -6.08 11.63; Rh 2.69 4.85 12.81; Rh 4.03 4.44 -12.62; Rh -4.03 -4.47 -12.62; Rh 0.00 2.41 13.87; Rh -1.34 -2.05 13.87; Rh 1.35 -2.05 13.87; Rh -2.69 2.41 13.87; Rh 2.69 2.41 13.87; Rh -4.03 -2.05 13.87; Rh 4.03 -2.05 13.87"}, "run_times": ["relaxations with the learned potential PET-MAD, which propose the guest's sites, 3 runs (108 to 168 atoms): 95 to 279 s each on 16 vCPUs (AMD EPYC).", "r²SCAN relaxation, 4 runs (108 to 109 atoms): 100 to 398 s each on 8 vCPUs (AMD EPYC).", "r²SCAN single point, with a search for lower electronic states, in the DFT code, 3 runs (108 to 168 atoms): 33 to 257 s each on one H200.", "r²SCAN single point, with a search for lower electronic states, in the DFT code, 5 runs (108 to 168 atoms): 361 to 2,119 s each on 16 vCPUs (AMD EPYC).", "PBEsol stresses of the perfect crystal, for its lattice, in the DFT code (1 atoms): 6 s on 16 vCPUs (AMD EPYC).", "PBEsol single point, with a search for lower electronic states, in the DFT code, 2 runs (108 atoms): 144 to 250 s each on 8 vCPUs (AMD EPYC).", "RPBE stresses of the perfect crystal, for its lattice, in the DFT code (1 atoms): 5 s on 16 vCPUs (AMD EPYC).", "RPBE single point, with a search for lower electronic states, in the DFT code, 2 runs (108 atoms): 247 to 373 s each on 8 vCPUs (AMD EPYC).", "r²SCAN relaxation, 8 runs (168 atoms): 11 to 20 s each on one H200.", "r²SCAN relaxation, 2 runs (168 atoms): 16 to 19 s each on one H100.", "r²SCAN single point, with a search for lower electronic states, in the DFT code, 2 runs (168 atoms): 72 to 236 s each on one H100.", "PBEsol single point, with a search for lower electronic states, in the DFT code (168 atoms): 878 s on 16 vCPUs (AMD EPYC).", "PBEsol single point, with a search for lower electronic states, in the DFT code, 2 runs (168 atoms): 33 to 42 s each on one H100.", "RPBE single point, with a search for lower electronic states, in the DFT code (168 atoms): 1,118 s on 16 vCPUs (AMD EPYC).", "RPBE single point, with a search for lower electronic states, in the DFT code, 2 runs (168 atoms): 42 to 52 s each on one H100.", "PBEsol single point, with a search for lower electronic states, in the DFT code, 2 runs (168 atoms): 37 to 53 s each on one H200.", "RPBE single point, with a search for lower electronic states, in the DFT code, 2 runs (168 atoms): 43 to 45 s each on one H200."]}